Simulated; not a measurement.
{"material": "I-42d SiO₂(110) on Pca2₁ HfO₂(100)", "family": "junctions of semiconductors and insulators", "design": {"substrate": "HfO2 Pca2_1", "film": "SiO2 I-42d", "fit": 1}, "method": "One abrupt interface between two stoichiometric slabs in vacuum, at 0 K, with the film strained to the substrate. Indices are on the axes of each space group's standard setting. Each crystal was relaxed beforehand in r²SCAN+rVV10 in VASP. The learned potential PET-MAD ranked its faces and endings, and with D3 chose the arrangement, and but for magnetic metals and some other magnets set the film's thinning and inner displacements and each slab's far face, which DFT holds as they are. r²SCAN+rVV10 in our DFT code (PAW, 480 eV, dipole correction) relaxed up to 6 Å on each side of the interface, and the same atoms of each slab alone, for up to three pairs of endings. The values are those of the pair with the highest work of separation less the cost of its two cuts, which is the potential's less what the bare slabs gain in DFT. Band edges are those of the unstrained bulk crystals in HSE06, plus any spin–orbit shift from r²SCAN in VASP, lined up by the atoms' potentials in each slab's middle, and followed to the interface along any field there.", "check_against_measurements": {"summary": "The valence offsets were compared with published measurements on 103 pairs, whatever face was measured, and the conduction offsets on 40, many of them derived from measured gaps. They were 0.91 and 0.93 eV off (root mean square). Half of the valence offsets were within 0.38 eV, but 19 missed by over 1 eV, and the worst by 3.9 eV. Sorted afterwards, those with a face that is said to be made neutral by a partly filled plane, or with a warning of a field, did no better than predicting no change, and those with a gap of over 6 eV were about 1.2 eV off. The work and the dipole are unchecked. About a fifth of the library was added after this comparison: most of its magnets, ordered alloys and semimetals, every crystal of over 24 atoms, and those with Pr, Nd or a noble gas.", "properties": {"valence offset": {"bar": "missed, with a mean error in a change of 0.92 eV, against a bar of 0.35 and 1.76 for predicting no change", "least_change_taken_as_resolved": "0.95 eV"}, "conduction offset": {"bar": "missed, with a mean error in a change of 0.70 eV, against a bar of 0.35 and 1.42 for predicting no change", "least_change_taken_as_resolved": "0.95 eV"}}}, "known_limit": "Our DFT code often warns that a k-mesh, which is shifted off Γ, lacks the crystal's symmetry. For 107 bulk crystals with that warning, the HSE06 gaps were within 0.1 eV of VASP's. Its effect on the slabs is untested.", "warnings": ["Nothing tests how far the two crystals would react in time, or whether this interface could be grown. Other faces, endings or oxygen contents can give very different values."], "caution": "Some of these results are doubtful; see the notes after them.", "substrate": {"formula": "HfO2", "space_group": "Pca2_1", "lattice_lengths_A": [5.223, 5.015, 5.037], "face": "(100)", "cells_in_the_ending": 1, "outer_planes_before_relaxing": "O, O at 0.5 Å, Hf at 1.1 Å, Hf at 1.4 Å (the cut goes through a plane of O₂, and leaves it partly filled, with O)", "on_the_relaxed_bare_face": "each element's outermost atom lies at a depth of 0.0 Å for O and 0.9 Å for Hf", "hse06_gap_eV": 6.04, "r2scan_rvv10_gap_without_spin_orbit_coupling_eV": 4.95, "spin_orbit_coupling_included": true, "bare_ionisation_energy_eV": 8.8, "bare_electron_affinity_eV": 2.76}, "film": {"formula": "SiO2", "space_group": "I-42d", "lattice_lengths_A": [4.886, 4.886, 7.298], "face": "(110)", "cells_in_the_ending": 1, "outer_planes_before_relaxing": "O, Si at 0.5 Å, O at 1.0 Å, O at 1.7 Å", "on_the_relaxed_bare_face": "each element's outermost atom lies at a depth of 0.0 Å for O and 0.8 Å for Si", "note": "The lattice lengths are the unstrained crystal's, and the bare levels the strained film's.", "hse06_gap_eV": 7.83, "r2scan_rvv10_gap_without_spin_orbit_coupling_eV": 6.53, "spin_orbit_coupling_included": false, "bare_ionisation_energy_eV": 11.32, "bare_electron_affinity_eV": 3.5}, "fit": "1 cell of SiO₂(110) on 1 of HfO₂(100), with [1-1-1] along [010], in 25.3 Å² and 75 atoms; the film is strained by +2.9% and −2.6% in the plane and +0.5% along its normal", "values": {"valence_offset_eV": -1.21, "conduction_offset_eV": 0.58, "work_of_separation_J_per_m2": 3.22, "shortest_distance_across_A": 1.64, "interface_dipole_eV": 1.32, "alignment": "straddling (type I), with the lower conduction edge in HfO₂ and the higher valence edge in HfO₂"}, "standard_errors": {}, "definitions": {"valence_offset_eV": "The film's valence edge less the substrate's.", "conduction_offset_eV": "The film's conduction edge less the substrate's.", "work_of_separation_J_per_m2": "The energy to part the interface into two relaxed slabs, with the film still strained.", "shortest_distance_across_A": "The shortest distance between an atom of the substrate and one of the film.", "interface_dipole_eV": "How far joining raises the film's levels against the substrate's, from where a common vacuum level puts them."}, "search": ["the learned potential PET-MAD, with D3's dispersion, relaxed 32 placings, and has a work of separation of 3.17 J/m² for this one", "HfO₂ ends, before relaxing and in one cell of its face, in O, O at 0.5 Å, Hf at 1.1 Å, Hf at 1.4 Å (the cut goes through a plane of O₂, and leaves it partly filled, with O)", "SiO₂ ends, before relaxing and in one cell of its face, in O, Si at 0.5 Å, O at 1.0 Å, O at 1.7 Å"], "other_endings": [], "bonding": "shortest distance across 1.64 Å (Si–O, the film's atom first); contacts within 1.17 times their covalent radii and 0.7 Å of both atoms' shortest: Si–O 4.0 per nm² at 1.64 Å, O–Hf 7.9 per nm² at 2.15–2.25 Å", "structure": {"cell_A": [[5.015, 0.0, 0.0], [0.0, 5.037, 0.0], [0.0, 0.0, 50.4]], "symbols": "O O Hf Hf O O O O Hf Hf O O O O Hf Hf O O O O Hf Hf O O O O Hf Hf O O O O Hf Hf O O O O Hf Hf O O O Si O O Si O O Si O O Si O O Si O O Si O O Si O O Si O O Si O O Si O O Si O", "substrate_atoms": 42, "positions_from_the_learned_potential_A": [[0.01, 3.82, 6.67], [2.46, 1.13, 6.86], [1.2, 2.53, 7.6], [3.79, 4.99, 7.79], [2.72, 3.43, 8.47], [0.08, 1.29, 8.72], [0.11, 3.79, 9.26], [2.74, 0.84, 9.6], [3.82, 2.52, 10.19], [1.18, 5.01, 10.52], [2.18, 3.27, 11.09], [4.83, 1.26, 11.51], [4.82, 3.77, 11.82], [2.15, 0.69, 12.31], [1.17, 2.52, 12.82], [3.85, 0.0, 13.17], [2.87, 3.21, 13.68], [0.2, 1.26, 14.22], [0.2, 3.78, 14.38], [2.87, 0.69, 14.92], [3.85, 2.52, 15.44], [1.17, 0.0, 15.78], [2.15, 3.21, 16.29], [4.81, 1.26, 16.83], [4.81, 3.78, 16.99], [2.15, 0.69, 17.53], [1.17, 2.52, 18.05], [3.85, 0.0, 18.39], [2.87, 3.21, 18.91], [0.18, 1.26, 19.41], [0.21, 3.78, 19.63], [2.84, 0.71, 20.15], [3.83, 2.51, 20.66], [1.2, 4.99, 21.03], [2.18, 3.24, 21.6], [4.85, 1.21, 21.96], [4.78, 3.73, 22.25], [2.17, 0.75, 22.88], [1.02, 2.42, 23.34], [3.91, 5.01, 23.62], [2.63, 3.47, 24.42], [4.82, 1.41, 24.51], [4.55, 2.92, 43.73], [4.25, 1.78, 42.79], [2.84, 1.08, 42.47], [0.28, 1.11, 41.76], [1.8, 1.3, 41.25], [2.09, 2.8, 40.7], [2.03, 0.28, 40.04], [1.79, 3.82, 39.49], [0.27, 3.56, 39.0], [2.78, 3.58, 38.24], [4.3, 3.83, 37.75], [4.57, 0.3, 37.24], [4.57, 2.82, 36.53], [4.3, 1.31, 36.02], [2.78, 1.06, 35.53], [0.28, 1.06, 34.77], [1.79, 1.31, 34.28], [2.06, 2.82, 33.77], [2.07, 0.3, 33.05], [1.79, 3.83, 32.54], [0.28, 3.58, 32.05], [2.78, 3.58, 31.3], [4.3, 3.83, 30.81], [4.51, 0.31, 30.29], [4.61, 2.83, 29.58], [4.29, 1.33, 29.07], [2.77, 1.21, 28.55], [0.27, 0.99, 27.84], [1.74, 1.42, 27.34], [1.76, 2.97, 26.89], [2.14, 0.43, 26.1], [1.66, 3.99, 25.64], [0.26, 3.9, 24.85]], "relaxed_positions_A": [[0.01, 3.82, 6.67], [2.46, 1.13, 6.86], [1.2, 2.53, 7.6], [3.79, 4.99, 7.79], [2.72, 3.43, 8.47], [0.08, 1.29, 8.72], [0.11, 3.79, 9.26], [2.74, 0.84, 9.6], [3.82, 2.52, 10.19], [1.18, 5.01, 10.52], [2.18, 3.27, 11.09], [4.83, 1.26, 11.51], [4.82, 3.77, 11.82], [2.15, 0.69, 12.31], [1.17, 2.52, 12.82], [3.85, 0.0, 13.17], [2.87, 3.21, 13.68], [0.2, 1.26, 14.22], [0.2, 3.78, 14.38], [2.87, 0.69, 14.92], [3.85, 2.52, 15.44], [1.17, 0.0, 15.78], [2.15, 3.21, 16.29], [4.81, 1.26, 16.83], [4.81, 3.78, 16.99], [2.15, 0.69, 17.53], [1.17, 2.52, 18.05], [3.85, 0.0, 18.39], [2.87, 3.21, 18.91], [0.19, 1.26, 19.41], [0.21, 3.78, 19.63], [2.85, 0.7, 20.15], [3.84, 2.51, 20.66], [1.21, 5.0, 21.02], [2.17, 3.23, 21.59], [4.85, 1.21, 21.96], [4.78, 3.74, 22.25], [2.16, 0.75, 22.88], [1.02, 2.43, 23.33], [3.9, 5.01, 23.62], [2.63, 3.47, 24.42], [4.82, 1.41, 24.5], [4.55, 2.92, 43.72], [4.25, 1.78, 42.77], [2.83, 1.08, 42.46], [0.28, 1.11, 41.75], [1.8, 1.3, 41.24], [2.09, 2.8, 40.69], [2.03, 0.28, 40.02], [1.79, 3.82, 39.48], [0.27, 3.56, 38.99], [2.78, 3.58, 38.23], [4.3, 3.83, 37.74], [4.57, 0.3, 37.23], [4.57, 2.82, 36.51], [4.3, 1.31, 36.0], [2.78, 1.06, 35.51], [0.27, 1.06, 34.76], [1.79, 1.31, 34.27], [2.06, 2.82, 33.76], [2.06, 0.3, 33.04], [1.79, 3.83, 32.53], [0.27, 3.58, 32.04], [2.78, 3.58, 31.28], [4.3, 3.83, 30.79], [4.5, 0.31, 30.29], [4.62, 2.83, 29.57], [4.29, 1.33, 29.06], [2.77, 1.21, 28.55], [0.27, 0.98, 27.84], [1.74, 1.42, 27.33], [1.75, 2.97, 26.89], [2.15, 0.43, 26.1], [1.66, 3.99, 25.64], [0.26, 3.91, 24.85]], "largest_force_eV_per_A": 0.047}, "notes_on_the_results": {"warnings": ["HfO₂'s bare levels, and so the dipole, are those of its partly filled plane, and may be far from a real surface's. So may the line-up, where the crystals hardly bond."]}, "run_times": ["structure search with the learned potential PET-MAD and D3 (75 atoms): 221 s on 16 vCPUs (AMD EPYC).", "r²SCAN+rVV10 potentials and edges of a bulk crystal in our DFT code, 2 runs (6 to 12 atoms): 6 to 10 s each on 16 vCPUs (AMD EPYC, Intel Xeon).", "HSE06 band edges of a bulk crystal in our DFT code, 2 runs (6 to 12 atoms): 8 to 11 s each on 16 vCPUs (AMD EPYC).", "r²SCAN+rVV10 relaxation of a slab in our DFT code, 3 runs (33 to 75 atoms): 22 to 95 s each on 16 vCPUs (AMD EPYC).", "r²SCAN+rVV10 single point of a slab in our DFT code, 3 runs (33 to 75 atoms): 9 to 35 s each on 16 vCPUs (AMD EPYC)."]}